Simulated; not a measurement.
{"series": "Solutes and the host's own atoms diffusing along the Σ5 (310)[001] symmetric tilt boundary of Co (fcc)", "what_changes": "the moving element", "about": "These values are gathered from the members' own records, and the series may have further members that aren't given here. A pair of members is compared in the methods that have both. The methods disagree on it if two put it in opposite orders, each by more than any stated margin, and it's otherwise too close to tell if one is within that margin. Signs are counted likewise. A percentage is null where the mean size is within the margin. Agreement between methods doesn't show that they're right.", "quantities": [{"quantity": "activation energy in the easiest direction, in eV", "methods_and_checks": ["Each activation energy counts from the lowest state in its own cell, so a boundary that binds the mover can have a higher one than the crystal and still carry more. H, B, C, N and O were made to travel only as interstitials. This sort missed its lab check, of activation energies in metals. Differences between guests in one metal were off by 0.41 eV, or 148% of their measured size. Differences between metals' self-diffusion were off by 0.50 eV, or 54% of their measured size. Most guests' measurements are of the triple product, which includes segregation, and were compared with the route's top over the guest in the perfect crystal. The median of three of our higher-energy boundaries stood for a polycrystal. Each was taken in its easiest direction, though a real polycrystal needs the harder ones too."], "members": [{"member": "H"}, {"member": "B"}, {"member": "C"}, {"member": "N"}, {"member": "O"}, {"member": "P"}, {"member": "S"}, {"member": "Ti"}, {"member": "Fe"}, {"member": "Co's own atoms"}, {"member": "Cu"}, {"member": "Ru"}, {"member": "W"}]}, {"quantity": "segregation energy of the lowest state, in eV (negative where it's bound)", "methods_and_checks": ["Each activation energy counts from the lowest state in its own cell, so a boundary that binds the mover can have a higher one than the crystal and still carry more. H, B, C, N and O were made to travel only as interstitials. This sort missed its lab check, of activation energies in metals. Differences between guests in one metal were off by 0.41 eV, or 148% of their measured size. Differences between metals' self-diffusion were off by 0.50 eV, or 54% of their measured size. Most guests' measurements are of the triple product, which includes segregation, and were compared with the route's top over the guest in the perfect crystal. The median of three of our higher-energy boundaries stood for a polycrystal. Each was taken in its easiest direction, though a real polycrystal needs the harder ones too."], "members": [{"member": "H"}, {"member": "B"}, {"member": "C"}, {"member": "N"}, {"member": "O"}, {"member": "P"}, {"member": "S"}, {"member": "Ti"}, {"member": "Fe"}, {"member": "Cu"}, {"member": "Ru"}, {"member": "W"}]}, {"quantity": "activation energy in the easiest direction less the perfect crystal's, in eV", "methods_and_checks": ["Each activation energy counts from the lowest state in its own cell, so a boundary that binds the mover can have a higher one than the crystal and still carry more. H, B, C, N and O were made to travel only as interstitials. This sort missed its lab check, of activation energies in metals. Differences between guests in one metal were off by 0.41 eV, or 148% of their measured size. Differences between metals' self-diffusion were off by 0.50 eV, or 54% of their measured size. Most guests' measurements are of the triple product, which includes segregation, and were compared with the route's top over the guest in the perfect crystal. The median of three of our higher-energy boundaries stood for a polycrystal. Each was taken in its easiest direction, though a real polycrystal needs the harder ones too."], "members": [{"member": "H"}, {"member": "B"}, {"member": "C"}, {"member": "N"}, {"member": "O"}, {"member": "P"}, {"member": "S"}, {"member": "Ti"}, {"member": "Fe"}, {"member": "Co's own atoms"}, {"member": "Cu"}, {"member": "Ru"}, {"member": "W"}]}, {"quantity": "activation energy of that mover's dilute flux in the easiest direction less the perfect crystal's, in eV (with the segregation energy counted)", "methods_and_checks": ["Each activation energy counts from the lowest state in its own cell, so a boundary that binds the mover can have a higher one than the crystal and still carry more. H, B, C, N and O were made to travel only as interstitials. This sort missed its lab check, of activation energies in metals. Differences between guests in one metal were off by 0.41 eV, or 148% of their measured size. Differences between metals' self-diffusion were off by 0.50 eV, or 54% of their measured size. Most guests' measurements are of the triple product, which includes segregation, and were compared with the route's top over the guest in the perfect crystal. The median of three of our higher-energy boundaries stood for a polycrystal. Each was taken in its easiest direction, though a real polycrystal needs the harder ones too."], "members": [{"member": "H"}, {"member": "B"}, {"member": "C"}, {"member": "N"}, {"member": "O"}, {"member": "P"}, {"member": "S"}, {"member": "Ti"}, {"member": "Fe"}, {"member": "Cu"}, {"member": "Ru"}, {"member": "W"}]}]}